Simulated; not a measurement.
{"formula": "La4InGe3", "space_group": "Pmm2", "property": "a calculation that gave no result", "of": {"calculation": "magnetocrystalline anisotropy", "settings": {"functional": "r2SCAN", "self-consistent": false}}, "method": {"name": "magnetocrystalline anisotropy, for the crystal as relaxed in r²SCAN", "program": "dft"}, "notes": ["The remaining notes are on the crystal's structure and ground state.", "r²SCAN can give a metal moments that are too large, or that the real one lacks, and can choose the wrong order."], "structure": {"cell": {"a": 4.233, "b": 4.622, "c": 11.661}, "sites": [["La", "1a", 0, 0, 0], ["La", "1b", 0, 0.5, 0.4874], ["La", "1c", 0.5, 0, 0.273], ["La", "1d", 0.5, 0.5, 0.7824], ["In", "1a", 0, 0, 0.7047], ["Ge", "1b", 0, 0.5, 0.2086], ["Ge", "1c", 0.5, 0, 0.5514], ["Ge", "1d", 0.5, 0.5, 0.0634]], "relaxed_in": "r²SCAN", "starting_structure": "a guess, made by putting other elements into a known structure and scaling its cell"}, "ground_state": {"method": "r²SCAN", "program": "dft", "energy_above_hull_meV_per_atom": 52, "magnetic_order": "ferrimagnetic", "kind_of_order_is_decided_in_this_method": false}, "notes_on_the_results": {"notes": ["The anisotropy is not settled, since the spins' response to spin–orbit coupling could not be solved."]}, "run_times": {"this_calculation": ["r²SCAN single point with force-theorem magnetic anisotropy, stopped by an error (8 atoms, 216 k-points, spin-polarised): 86 s on 16 vCPUs (AMD EPYC)."]}}